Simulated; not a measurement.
{"property": "segregation of a dopant, solute or vacancy to a planar fault", "host": "Ag", "host_structure": "fcc", "fault": "coherent twin boundary on (1 1 1)", "guest": "interstitial N", "series": ["Interstitials at the coherent twin boundary on (1 1 1) in fcc Ag"], "definition": "A segregation energy is that of the cell with the guest at a site, less that with it at the reference, 8.3 Å from the fault's middle. A negative one means that the fault binds the guest.", "method": "r²SCAN in VASP 6.6.1, with plane waves and PAW, in a fixed periodic cell of 168 sites, in which the faults lie 17 Å apart and the guest 10.1 Å from its images. The learned potential PET-MAD, which knows no charge, relaxed 11 starts, in the empty spheres near the fault and far from it. r²SCAN relaxed every atom from 6 starts, among them the potential's lowest forms, with no shake to break a start's symmetry. It took the PAW files Ag and N, and our own optimiser moved the atoms. Any Bader charges are critic2's, on VASP's grid, and any moments are within the PAW spheres. The plane waves had a cutoff of 500 eV, with Gaussian smearing of 0.2 eV, and energies are taken to zero width. It was relaxed on 4×4×1 k-points, and its energy is on 6×6×2. Each final structure was run with and without spin, on the coarser mesh, and the lower state kept. PBEsol and RPBE repeated the main sites as single points on r²SCAN's structures, at 500 and 500 eV. The structures were scaled by 0.987 for PBEsol and 1.026 for RPBE, which brings the pure host to that functional's own volume. There is no spin–orbit coupling, and no vibration or temperature. Neighbours are listed out to 3.54 Å, or to 1.22 times the nearest one's distance if that is more. The clean fault's and the perfect crystal's values are from smaller cells, with their own meshes and cutoffs.", "known_errors": "These segregation energies haven't been checked against measurements. Wider or longer cells, or denser k-meshes, moved the energies of ten substitutional solutes in nonmagnetic elemental metals by 0.005 eV (5%) on average, and at most by 0.02. Larger cells weren't tried in compounds. A search with three times the starts and no symmetry changed one of 13 cases drawn at random, none of them an interstitial, by over 0.01 eV. That was Ni in TiN, by 0.06, which can leave its site in several directions. A metal's expansion is an estimate, corrected by the finer mesh's stress and a guessed stiffness, and can differ by 0.05 Å from its relaxed structure's. Any checks and tests that are quoted were made in another program, our DFT code, on like cells. On six nonmagnetic solutes in metals, the two programs' segregation energies differed on average by 0.005 eV (6%) in r²SCAN, and 0.006 (9%) in PBEsol and RPBE.", "segregation_energy_on_the_lowest_site_found_in_the_fault's_own_layers_eV": {"r2SCAN": -0.103, "PBEsol": -0.118, "RPBE": -0.082}, "agreement": "The methods agree on the sign. They span 0.036, or 36% of their mean size.", "sites": [{"height_ang": 0.0, "segregation_energy_eV": {"r2SCAN": 0.519}, "r2SCAN": {"neighbours_ang": "3 Ag at 2.073, 2 Ag at 2.310, 3 Ag at 3.302", "bader_charge_e": -1.0, "segregation_on_the_coarser_mesh_eV": 0.541}}, {"height_ang": -1.14, "segregation_energy_eV": {"r2SCAN": -0.103, "PBEsol": -0.118, "RPBE": -0.082}, "r2SCAN": {"neighbours_ang": "3 Ag at 2.192, 3 Ag at 2.214", "bader_charge_e": -1.0, "segregation_on_the_coarser_mesh_eV": -0.105}}, {"height_ang": -1.7, "segregation_energy_eV": {"r2SCAN": 0.568}, "r2SCAN": {"neighbours_ang": "1 Ag at 2.061, 3 Ag at 2.079, 6 Ag at 3.384, 3 Ag at 3.402, 3 Ag at 3.530", "bader_charge_e": -0.9, "segregation_on_the_coarser_mesh_eV": 0.571}}, {"height_ang": -3.57, "segregation_energy_eV": {"r2SCAN": 0.0}, "r2SCAN": {"neighbours_ang": "6 Ag at 2.201", "bader_charge_e": -1.0, "segregation_on_the_coarser_mesh_eV": 0.006}}, {"height_ang": -5.41, "segregation_energy_eV": {"r2SCAN": 0.605}, "r2SCAN": {"neighbours_ang": "1 Ag at 2.064, 3 Ag at 2.079, 6 Ag at 3.386, 3 Ag at 3.404, 3 Ag at 3.515", "bader_charge_e": -0.9, "segregation_on_the_coarser_mesh_eV": 0.604}}, {"height_ang": -8.31, "role": "the reference", "stands_at_eV": 0.0, "r2SCAN": {"neighbours_ang": "6 Ag at 2.201", "bader_charge_e": -1.0}}], "clean_fault_r2SCAN": {"energy_mJ_per_m2": 9.3, "expansion_along_the_normal_ang": 0.01, "volume_for_each_site_ang3": 17.33}, "perfect_crystal_r2SCAN": {"space_group": "Fm-3m (225)", "unstrained_cell_to_which_the_indices_refer": {"a_ang": 4.106, "b_ang": 4.106, "c_ang": 4.106, "alpha": 90.0, "beta": 90.0, "gamma": 90.0}, "bulk_modulus_at_fixed_shape_and_sites_GPa": 103}, "structures_r2SCAN": {"about": "The atoms are those nearest the guest, in Å from it, with z along the fault's normal.", "cell_ang": [[8.711, -5.029, 0.0], [0.0, 10.058, 0.0], [0.0, 0.0, 33.229]], "at_a_height_of_-1.14_ang": ["N 0.000 0.000 0.000", "Ag -1.561 0.901 1.248", "Ag 0.000 -1.802 1.248", "Ag 1.561 0.901 1.248", "Ag -1.538 -0.888 -1.322", "Ag 0.000 1.776 -1.322", "Ag 1.538 -0.888 -1.322", "Ag -2.907 -1.678 1.147", "Ag 2.907 -1.678 1.147", "Ag 0.000 3.357 1.147", "Ag 2.912 1.681 -1.246", "Ag 0.000 -3.362 -1.246", "Ag -2.912 1.681 -1.246", "Ag 0.000 0.000 -3.644", "Ag -1.456 -0.841 3.561", "Ag 0.000 1.681 3.561", "Ag 1.456 -0.841 3.561", "Ag -2.924 3.370 1.145", "Ag 1.456 -4.218 1.145", "Ag -1.457 4.207 -1.248", "Ag 2.915 -3.365 -1.248", "Ag 1.461 2.524 -3.640", "Ag 2.916 0.003 -3.640", "Ag -1.455 -2.527 -3.640", "Ag 1.455 -2.527 -3.640", "Ag -2.916 0.003 -3.640", "Ag -1.461 2.524 -3.640", "Ag 2.927 1.690 3.551", "Ag 0.000 -3.380 3.551", "Ag -2.927 1.690 3.551"], "at_the_reference": ["N 0.000 0.000 0.000", "Ag -1.550 -0.895 1.282", "Ag -1.550 0.895 -1.282", "Ag 0.000 1.789 1.282", "Ag 0.000 -1.789 -1.282", "Ag 1.550 -0.895 1.282", "Ag 1.550 0.895 -1.282", "Ag -2.911 -1.681 -1.196", "Ag 2.911 1.681 1.196", "Ag 2.911 -1.681 -1.196", "Ag 0.000 -3.362 1.196", "Ag 0.000 3.362 -1.196", "Ag -2.911 1.681 1.196", "Ag 0.000 0.000 -3.597", "Ag 0.000 0.000 3.597", "Ag -2.919 3.368 -1.197", "Ag -1.457 4.211 1.197", "Ag 1.457 -4.211 -1.197", "Ag 2.919 -3.368 1.197", "Ag 1.455 2.530 -3.595", "Ag 1.463 2.526 3.595", "Ag 2.919 -0.005 -3.595", "Ag 2.919 0.005 3.595", "Ag -1.463 -2.526 -3.595", "Ag -1.455 -2.530 3.595", "Ag 1.463 -2.526 -3.595", "Ag 1.455 -2.530 3.595", "Ag -2.919 -0.005 -3.595", "Ag -2.919 0.005 3.595", "Ag -1.455 2.530 -3.595"]}, "run_times": ["r²SCAN relaxation of the perfect crystal, in VASP (1 atoms): 360 s on 16 vCPUs (AMD EPYC).", "r²SCAN relaxation of a fault, with single points of it and of the perfect crystal, in VASP (14 atoms): 1,988 s on 32 vCPUs (AMD EPYC).", "a search of a guest's sites and forms on the learned potential PET-MAD (168 atoms): 68 s on 16 vCPUs (AMD EPYC).", "r²SCAN runs of the wide cell without a guest, in VASP, 2 runs (168 atoms): 6,905 to 20,328 s each on 32 vCPUs (AMD EPYC, Intel Xeon).", "r²SCAN relaxation and single point of a guest at one site, in VASP, 6 runs (169 atoms): 18,585 to 52,963 s each on 32 vCPUs (AMD EPYC, Intel Xeon).", "PBEsol search for the perfect crystal's volume, in VASP (1 atoms): 79 s on 16 vCPUs (AMD EPYC).", "PBEsol single points on r²SCAN's structures, in VASP, 2 runs (169 atoms): 9,994 to 10,695 s each on 32 vCPUs (AMD EPYC, Intel Xeon).", "RPBE search for the perfect crystal's volume, in VASP (1 atoms): 108 s on 16 vCPUs (AMD EPYC).", "RPBE single points on r²SCAN's structures, in VASP, 2 runs (169 atoms): 9,166 to 12,556 s each on 32 vCPUs (AMD EPYC, Intel Xeon)."]}